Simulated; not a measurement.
{"series": "Ni clusters on monolayer 1T-PtSe₂", "what_changes": "the number of atoms", "about": "These values are gathered from the members' own records, and the series may have further members that aren't given here. A pair of members is compared in the methods that have both. The methods disagree on it if two put it in opposite orders, each by more than any stated margin, and it's otherwise too close to tell if one is within that margin. Signs are counted likewise. A percentage is null where the mean size is within the margin. Agreement between methods doesn't show that they're right.", "quantities": [{"quantity": "heaped less flat, for the whole cluster (positive if flat is lower), in eV", "methods_and_checks": ["Slab DFT in our DFT code, on the lowest flat and heaped clusters that a search with learned potentials and DFT found. Each semilocal method relaxed those, and any hybrid's or VASP's values are single points. A positive binding is a gain. One that breaks or much stretches a bond of the slab counts as reacted, and is used only where no other was found, or where most clusters react. A cluster is heaped if an atom sits on top of others, or stands over 1.2 Å above one and clearly further from the slab, so an upright one counts. Any other is called flat, and can be tilted, puckered or even three-dimensional. Either may be a saddle. This method missed our own marks against measurements. In r²SCAN+rVV10, dimers' binding on metals had a median error of 47% (0.09 eV; always guessing the measured median gives 34%), too strong in 6 of 14, with the right sign in 10 of 11 changes over 0.1 eV. Lone atoms' binding, nearly all on metals, had a median error of 26% (0.53 eV; always guessing the measured median gives 15%), too strong in 21 of 26, with the right sign in 48 of 62 changes over 0.1 eV. Whether the flat cluster of six is the lower gave the observed wetting in 50 of 59 pairs, and wrongly said 'wets' in 9 and 'does not wet' in 0, while guessing that metals alone are wetted gets 50. No nitride, silica or passivated face was among these. The search can miss a form's lowest cluster, and the slab, its mesh or a sheet's cell can be too small. A search of twice the effort from another seed, on 25 random pairs whose surface mostly stays intact, ended over 0.1 eV lower for 8 of 129 structures and as much higher for 1 (by at most 1.2 eV, or 11% of that one's binding against free atoms). It found 6 forms that the first hadn't, and missed 3. With a denser mesh (and a metal one layer thicker) or a wider sheet, the binding per atom of 12 clusters of four against free atoms moved by at most 0.09 eV (2%). Heaped less flat moved by at most 0.11 eV (10% of its mean size), but for one case whose new search missed the lowest heap, by 2.0 eV."], "members": [{"member": "2 atoms", "note": "A reacted structure lies 1.1 eV lower in r²SCAN+rVV10. Its own record lists doubts.", "r²SCAN+rVV10": 0.83, "PBEsol": 0.91, "HSE06+D3(BJ)": 0.51}, {"member": "3 atoms", "note": "A reacted structure lies 2.7 eV lower in r²SCAN+rVV10. Its own record lists doubts.", "r²SCAN+rVV10": 0.47, "PBEsol": 1.07, "rev-vdW-DF2": 0.75}, {"member": "4 atoms", "note": "A reacted structure lies 3.6 eV lower in r²SCAN+rVV10. Its own record lists doubts.", "r²SCAN+rVV10": -0.44, "PBEsol": 0.24, "rev-vdW-DF2": -0.03, "HSE06+D3(BJ)": -0.7}, {"member": "5 atoms", "note": "Its flat form's atoms differ in height by 1.6 Å, so that form isn't a level layer. A reacted structure lies 5.3 eV lower in r²SCAN+rVV10. Its own record lists doubts.", "r²SCAN+rVV10": 0.02, "rev-vdW-DF2": 0.11}, {"member": "6 atoms", "note": "Its flat form's atoms differ in height by 1.5 Å, so that form isn't a level layer. A reacted structure lies 5.3 eV lower in r²SCAN+rVV10. In HSE06+D3(BJ) a structure is from another search. Its own record lists doubts.", "r²SCAN+rVV10": -0.48, "rev-vdW-DF2": -0.4, "HSE06+D3(BJ)": -0.32}], "agreement": {"margin": 0.05, "all methods": {"on_each_member's_sign": {"agree": 3, "disagree": 1, "too_close_to_tell": 1}, "on_each_pair's_order": {"agree": 7, "disagree": 2}}, "rev-vdW-DF2 against r²SCAN+rVV10": {"on_each_member's_sign": {"agree": 2, "disagree": 0, "too_close_to_tell": 2}, "on_each_pair's_order": {"agree": 5, "disagree": 0, "too_close_to_tell": 1}, "mean_difference": 0.215, "mean_absolute_difference_as_percent_of_the_mean_size": 61.0, "mean_absolute_difference_in_changes_between_members_as_percent_of_their_mean_size": 35.6}, "PBEsol against r²SCAN+rVV10": {"on_each_member's_sign": {"agree": 2, "disagree": 1}, "on_each_pair's_order": {"agree": 2, "disagree": 1}, "mean_difference": 0.453, "mean_absolute_difference_as_percent_of_the_mean_size": 78.2, "mean_absolute_difference_in_changes_between_members_as_percent_of_their_mean_size": 47.2}, "HSE06+D3(BJ) against r²SCAN+rVV10": {"on_each_member's_sign": {"agree": 3, "disagree": 0}, "on_each_pair's_order": {"agree": 2, "disagree": 0, "too_close_to_tell": 1}, "mean_difference": -0.14, "mean_absolute_difference_as_percent_of_the_mean_size": 42.3, "mean_absolute_difference_in_changes_between_members_as_percent_of_their_mean_size": 36.6}}}, {"quantity": "binding of the last atom, against a lone adatom, in eV", "methods_and_checks": ["Slab DFT in our DFT code, on the lowest flat and heaped clusters that a search with learned potentials and DFT found. Each semilocal method relaxed those, and any hybrid's or VASP's values are single points. A positive binding is a gain. One that breaks or much stretches a bond of the slab counts as reacted, and is used only where no other was found, or where most clusters react. A cluster is heaped if an atom sits on top of others, or stands over 1.2 Å above one and clearly further from the slab, so an upright one counts. Any other is called flat, and can be tilted, puckered or even three-dimensional. Either may be a saddle. This method missed our own marks against measurements. In r²SCAN+rVV10, dimers' binding on metals had a median error of 47% (0.09 eV; always guessing the measured median gives 34%), too strong in 6 of 14, with the right sign in 10 of 11 changes over 0.1 eV. Lone atoms' binding, nearly all on metals, had a median error of 26% (0.53 eV; always guessing the measured median gives 15%), too strong in 21 of 26, with the right sign in 48 of 62 changes over 0.1 eV. Whether the flat cluster of six is the lower gave the observed wetting in 50 of 59 pairs, and wrongly said 'wets' in 9 and 'does not wet' in 0, while guessing that metals alone are wetted gets 50. No nitride, silica or passivated face was among these. The search can miss a form's lowest cluster, and the slab, its mesh or a sheet's cell can be too small. A search of twice the effort from another seed, on 25 random pairs whose surface mostly stays intact, ended over 0.1 eV lower for 8 of 129 structures and as much higher for 1 (by at most 1.2 eV, or 11% of that one's binding against free atoms). It found 6 forms that the first hadn't, and missed 3. With a denser mesh (and a metal one layer thicker) or a wider sheet, the binding per atom of 12 clusters of four against free atoms moved by at most 0.09 eV (2%). Heaped less flat moved by at most 0.11 eV (10% of its mean size), but for one case whose new search missed the lowest heap, by 2.0 eV."], "members": [{"member": "2 atoms", "note": "A reacted structure lies 1.1 eV lower in r²SCAN+rVV10. Its own record lists doubts.", "r²SCAN+rVV10": 0.05, "PBEsol": -0.06, "rev-vdW-DF2": 0.12, "HSE06+D3(BJ)": 0.53}, {"member": "3 atoms", "note": "A reacted structure lies 2.7 eV lower in r²SCAN+rVV10. Its own record lists doubts.", "r²SCAN+rVV10": 0.55, "PBEsol": 0.51, "rev-vdW-DF2": 0.52}, {"member": "4 atoms", "note": "A reacted structure lies 3.6 eV lower in r²SCAN+rVV10. Its own record lists doubts.", "r²SCAN+rVV10": 0.69, "PBEsol": 0.24, "rev-vdW-DF2": 0.3}, {"member": "5 atoms", "note": "Its flat form's atoms differ in height by 1.6 Å, so that form isn't a level layer. A reacted structure lies 5.3 eV lower in r²SCAN+rVV10. Its own record lists doubts.", "r²SCAN+rVV10": 0.46, "PBEsol": 0.61, "rev-vdW-DF2": 0.69}, {"member": "6 atoms", "note": "Its flat form's atoms differ in height by 1.5 Å, so that form isn't a level layer. A reacted structure lies 5.3 eV lower in r²SCAN+rVV10. In HSE06+D3(BJ) a structure is from another search. Its own record lists doubts.", "r²SCAN+rVV10": 1.01, "PBEsol": 0.8, "rev-vdW-DF2": 0.81}], "agreement": {"margin": 0.05, "all methods": {"on_each_member's_sign": {"agree": 4, "disagree": 1}, "on_each_pair's_order": {"agree": 7, "disagree": 3}}, "PBEsol against r²SCAN+rVV10": {"on_each_member's_sign": {"agree": 4, "disagree": 0, "too_close_to_tell": 1}, "on_each_pair's_order": {"agree": 7, "disagree": 3}, "mean_difference": -0.132, "mean_absolute_difference_as_percent_of_the_mean_size": 34.8, "mean_absolute_difference_in_changes_between_members_as_percent_of_their_mean_size": 63.7}, "rev-vdW-DF2 against r²SCAN+rVV10": {"on_each_member's_sign": {"agree": 4, "disagree": 0, "too_close_to_tell": 1}, "on_each_pair's_order": {"agree": 7, "disagree": 3}, "mean_difference": -0.064, "mean_absolute_difference_as_percent_of_the_mean_size": 33.3, "mean_absolute_difference_in_changes_between_members_as_percent_of_their_mean_size": 70.2}}}, {"quantity": "energy per atom over the bulk metal, in eV", "methods_and_checks": ["Slab DFT in our DFT code, on the lowest flat and heaped clusters that a search with learned potentials and DFT found. Each semilocal method relaxed those, and any hybrid's or VASP's values are single points. A positive binding is a gain. One that breaks or much stretches a bond of the slab counts as reacted, and is used only where no other was found, or where most clusters react. A cluster is heaped if an atom sits on top of others, or stands over 1.2 Å above one and clearly further from the slab, so an upright one counts. Any other is called flat, and can be tilted, puckered or even three-dimensional. Either may be a saddle. This method missed our own marks against measurements. In r²SCAN+rVV10, dimers' binding on metals had a median error of 47% (0.09 eV; always guessing the measured median gives 34%), too strong in 6 of 14, with the right sign in 10 of 11 changes over 0.1 eV. Lone atoms' binding, nearly all on metals, had a median error of 26% (0.53 eV; always guessing the measured median gives 15%), too strong in 21 of 26, with the right sign in 48 of 62 changes over 0.1 eV. Whether the flat cluster of six is the lower gave the observed wetting in 50 of 59 pairs, and wrongly said 'wets' in 9 and 'does not wet' in 0, while guessing that metals alone are wetted gets 50. No nitride, silica or passivated face was among these. The search can miss a form's lowest cluster, and the slab, its mesh or a sheet's cell can be too small. A search of twice the effort from another seed, on 25 random pairs whose surface mostly stays intact, ended over 0.1 eV lower for 8 of 129 structures and as much higher for 1 (by at most 1.2 eV, or 11% of that one's binding against free atoms). It found 6 forms that the first hadn't, and missed 3. With a denser mesh (and a metal one layer thicker) or a wider sheet, the binding per atom of 12 clusters of four against free atoms moved by at most 0.09 eV (2%). Heaped less flat moved by at most 0.11 eV (10% of its mean size), but for one case whose new search missed the lowest heap, by 2.0 eV."], "members": [{"member": "2 atoms", "note": "A reacted structure lies 1.1 eV lower in r²SCAN+rVV10. Its own record lists doubts.", "r²SCAN+rVV10": 2.11, "PBEsol": 1.92, "rev-vdW-DF2": 1.87}, {"member": "3 atoms", "note": "A reacted structure lies 2.7 eV lower in r²SCAN+rVV10. Its own record lists doubts.", "r²SCAN+rVV10": 1.94, "PBEsol": 1.74, "rev-vdW-DF2": 1.71}, {"member": "4 atoms", "note": "A reacted structure lies 3.6 eV lower in r²SCAN+rVV10. Its own record lists doubts.", "r²SCAN+rVV10": 1.82, "PBEsol": 1.72, "rev-vdW-DF2": 1.69}, {"member": "5 atoms", "note": "Its flat form's atoms differ in height by 1.6 Å, so that form isn't a level layer. A reacted structure lies 5.3 eV lower in r²SCAN+rVV10. Its own record lists doubts.", "r²SCAN+rVV10": 1.79, "PBEsol": 1.63, "rev-vdW-DF2": 1.6}, {"member": "6 atoms", "note": "Its flat form's atoms differ in height by 1.5 Å, so that form isn't a level layer. A reacted structure lies 5.3 eV lower in r²SCAN+rVV10. In HSE06+D3(BJ) a structure is from another search. Its own record lists doubts.", "r²SCAN+rVV10": 1.68, "PBEsol": 1.54, "rev-vdW-DF2": 1.52}], "agreement": {"margin": 0.04, "all methods": {"on_each_member's_sign": {"agree": 5, "disagree": 0}, "on_each_pair's_order": {"agree": 8, "disagree": 0, "too_close_to_tell": 2}}, "PBEsol against r²SCAN+rVV10": {"on_each_member's_sign": {"agree": 5, "disagree": 0}, "on_each_pair's_order": {"agree": 8, "disagree": 0, "too_close_to_tell": 2}, "mean_difference": -0.158, "mean_absolute_difference_as_percent_of_the_mean_size": 8.5, "mean_absolute_difference_in_changes_between_members_as_percent_of_their_mean_size": 24.8}, "rev-vdW-DF2 against r²SCAN+rVV10": {"on_each_member's_sign": {"agree": 5, "disagree": 0}, "on_each_pair's_order": {"agree": 8, "disagree": 0, "too_close_to_tell": 2}, "mean_difference": -0.19, "mean_absolute_difference_as_percent_of_the_mean_size": 10.2, "mean_absolute_difference_in_changes_between_members_as_percent_of_their_mean_size": 28.7}}}]}